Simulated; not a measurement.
{"series": "Thermal ALD from Mo(PhEt)2 and O3 and then H2", "what_changes": "the film or its face", "about": "These values are gathered from the members' own records, and the series may have further members that aren't given here. A pair of members is compared in the methods that have both. The methods disagree on it if two put it in opposite orders, each by more than any stated margin, and it's otherwise too close to tell if one is within that margin. Signs are counted likewise. A percentage is null where the mean size is within the margin. Agreement between methods doesn't show that they're right.", "quantities": [{"quantity": "the lowest temperature at which the film grows, limited or not, in K", "methods_and_checks": ["Our own mean-field simulations of thermal ALD on one face of the film, every 25 °C from 50 to 650 °C, with rate constants from plane-wave DFT: rev-vdW-DF2's structures and vibrations, and each functional's single points. Doses are 10 Pa of the precursor for 2 s and 100 Pa of each co-reactant for 10 s. optB88-vdW is close kin to rev-vdW-DF2, and RPBE has no dispersion, which can give a molecule a false barrier to landing. The model has only the film's own surface and buries free carbon only where a quantity says so, so it can miss the decomposition that ends a real window. It assumes that by-products never return, so that an uphill cycle can run, that a dose of Si or B limits itself, and that just one layer of a compound film can react in a cycle, and mixes freely. It also assumes that H and a co-reactant's own species don't crowd the precursor's, though in DFT's layers they do. Many windows rest on that, so a note gives rev-vdW-DF2's value with shared crowding where it differs. Each cycle has its own list of steps, whose choice can change a carbon-bearing precursor's growth hundreds of times, and decide whether there is any. A full layer can jam, since a step's products need their whole size in it, which can give a false lack of growth. Growth can be very sensitive to those sizes: making one residue 7% smaller cut one cycle's a hundredfold, and giving fragments that differ only in H their own sizes, in place of one, moved some onsets by over 200 K, in several functionals alike. Growth counts as the film's where it's near its composition, the precursor doesn't go on depositing with its residues, and no one foreign solid stays favoured, with over one atom a nm² of its foreign elements on the face, through all the doses (in unlimited growth, the precursor's) of the last cycle, or of most of the last ones where they swing. One usually is after some dose, so a real film may be impure. Growth doesn't count as self-limited where a longer dose of the precursor, or of a co-reactant with Al or Zn, was found to raise the deposit steeply, to several layers. All four functionals put every checked deposition from a halide, a carbonyl or RuO4 too far uphill, by about half of its enthalpy's mean size, so a lack of growth, or etching, may be false even where they agree. This model missed our pass mark against published processes (70% of each outcome right, and temperatures within 50 K, better than guessing their median and 75% in order). So did an earlier version, whose cases guided its changes. It ran at its own doses, on flat faces, and is fitted to no case, but wasn't built blind to any. Growth counted, self-limited or not, at any temperature that the paper tried, unless one foreign solid stayed favoured. The figures are rev-vdW-DF2's. Its new cases are too few for a pass. Of 6 processes that grew the metal, it grew it in 3, but all of those are just old cases with one more dose. In 6 that grew an oxide or a nitride, it grew no metal, but nothing else either. For 7 precursors, its temperatures of decomposition were a mean 219 K from the published ones (42% of the absolute temperature; +162 K with its sign), or 120 K (23%; +40 K) if their carbon can become graphite, against 85 K for guessing their median. Many of the published ones are only upper bounds, and one is disputed. On the old cases, which are no test of the changes, it grew the metal in 19 of the 24 that did (RPBE in 4, and rev-vdW-DF2 in 2 if every adsorbate crowds every other), and wrongly in 3 of the 11 that didn't. It was off by 78 K (16%; +58 K) in 18 lowest reported temperatures of growth, against 47 K for guessing, and by 267 K (50%; +255 K) in 8 of decomposition, or 126 K (24%; +37 K) with graphite, against 86 K. Temperatures outside 50 to 650 °C count as those ends, and without graphite 9 of the 15 precursors didn't decompose below 650 °C. Most of the processes that grew the metal burn the ligands of Ru, Rh or Ir, and none confirms the model's growth from a chloride, or of a silicide or an aluminide. The model also missed our pass mark on published processes for Co, Cu, Ni, Pt, W and four nitrides, with no silicide or aluminide among them. They were listed beforehand, but the model was then changed after runs on closely related cycles, and a few weren't calculated. In rev-vdW-DF2 it grew the metal in 13 of 15 that did (7 if every adsorbate crowds every other, and 4 in RPBE), though two of those were only a Cu precursor's own decomposition. The count stayed at 13 until more of nitrogen's steps were added, which made it 14, but that came after these results had been seen, so the gain is no test. It grew the metal in just 2 of 12 more that had been set aside as poorer tests. It grew a conducting nitride in 2 of 10 that did, and only from 450 °C. Of 28 that gave an oxide, another nitride or nothing, it wrongly grew the conductor in 11 (4 with that crowding), and nothing in 14. With O₂ or O₃ as the only co-reactant, all 12 processes of Co, Cu, Ni and W really gave oxides, but it gave the metal in 7. It was off by a mean 122 K (23% of the absolute temperature; +89 K with its sign) in 11 lowest reported temperatures of growth, most of all on the nitrides, against 79 K for guessing their median. In 11 temperatures of decomposition, many only bounds and none on Cu or Ni, it was off by 264 K (51%; +264 K), or 135 K (26%; +84 K) with graphite, against 66 K. Those figures count as 650 °C the 2 that didn't grow below that, and the 7 that didn't decompose (1 with graphite)."], "members": [{"member": "Mo(110)", "note": "None up to 923 K in RPBE. With shared crowding, none. How much of it would form wasn't calculated. At 375 °C rev-vdW-DF2 favours solid C after Mo(PhEt)2, by 0.50 eV an atom; and MoO2 after O3, by 1.67 eV an atom; and MoO2 after H2, by 0.14 eV an atom. The model keeps such atoms on top, for another dose to remove, so a real film may be less pure, or that solid. The precursor's carbon has no sink in the model's main runs, so any that stays shuts the face, and limits the growth by assumption. A lack of deposition by the precursor alone, or a window's upper end, is therefore no sign that it's stable. In the other limit, if its carbon can also become graphite with no barrier, which may be too easy, the precursor alone first goes on depositing at 200 °C in rev-vdW-DF2. Only bare C atoms and chains become graphite, so any other fragments can jam the face, and delay that by over 100 K. Near or below the simulated amounts of O*, DFT's layers rebuild the face or react, so their saturation is unsure, and a real face may go on reacting."}, {"member": "Mo(111)", "note": "None up to 923 K in RPBE. With shared crowding, none. The cycles already deposit from 548 K in rev-vdW-DF2 (solid MoO2), 573 K in r²SCAN+rVV10 (solid MoO2) and 548 K in optB88-vdW (solid MoO2), and only the favouring of that solid keeps this from counting. How much of it would form wasn't calculated. At 375 °C rev-vdW-DF2 favours solid MoC after Mo(PhEt)2, by 0.30 eV an atom; and MoO2 after O3, by 1.54 eV an atom. The model keeps such atoms on top, for another dose to remove, so a real film may be less pure, or that solid. At 275 and 525 °C in rev-vdW-DF2; 275 and 500 °C in optB88-vdW the deposit rises in step with the precursor's dose, though the precursor alone deposits almost nothing. That run has only the shared steps, and may crowd the precursor's own O, N or Si differently, so either result may be false. As the precursor lands, a ligand already lets go of much of its hold on the metal, so its binding includes that, and its first barriers aren't those of the whole molecule. Whether a search finds such a form is partly chance, and can make similar precursors' binding differ by over 2 eV. The precursor's carbon has no sink in the model's main runs, so any that stays shuts the face, and limits the growth by assumption. A lack of deposition by the precursor alone, or a window's upper end, is therefore no sign that it's stable. In the other limit, if its carbon can also become graphite with no barrier, which may be too easy, the precursor alone first goes on depositing at 50 °C in rev-vdW-DF2. Only bare C atoms and chains become graphite, so any other fragments can jam the face, and delay that by over 100 K. MoO3 leaves as fast as its vapour pressure in the model allows at 625 to 650 °C in rev-vdW-DF2; 300 to 375 °C in RPBE. That rate is an upper bound, and the pressure can be several powers of ten off, so any etching, onset or end of growth there is unsure. Growth counts as self-limited at 425 to 550 °C in r²SCAN+rVV10; 425 to 475 °C in optB88-vdW, though it's unlimited at a lower temperature. Only thresholds tell the two apart, so it may still rise in step with the dose. Growth counts as self-limited at 400 to 475 °C in rev-vdW-DF2, but may not be saturated, since at up to 100 K less the deposit rises steeply with a longer dose. At 325 °C in RPBE the cycles don't settle, but swing, and their mean is given. Such swings need the model's uniform layer, and may not be real. Up to 400 °C the film is etched as MoO3 in only some functionals (325 to 400 °C in RPBE), so that may be their error. At 325 °C that gas's vapour pressure is about 1e-17 Pa in rev-vdW-DF2, 1e-21 Pa in r²SCAN+rVV10, 1e-19 Pa in optB88-vdW and 1e-6 Pa in RPBE. Near or below the simulated amounts of O*, DFT's layers rebuild the face or react, so their saturation is unsure, and a real face may go on reacting.", "optB88-vdW": 698.0}, {"member": "Mo(321)", "note": "None up to 923 K in optB88-vdW and RPBE. With shared crowding, none. How much of it would form wasn't calculated. At 375 °C rev-vdW-DF2 favours solid MoC after Mo(PhEt)2, by 0.30 eV an atom; and MoO2 after O3, by 1.68 eV an atom; and MoO2 after H2, by 0.40 eV an atom. The model keeps such atoms on top, for another dose to remove, so a real film may be less pure, or that solid. In the model all sites are alike, and each fragment and top has the best place that was found, so on this face every site can act as the step's edge, and the terraces have no paths of their own. As the precursor lands, a ligand already lets go of much of its hold on the metal, so its binding includes that, and its first barriers aren't those of the whole molecule. Whether a search finds such a form is partly chance, and can make similar precursors' binding differ by over 2 eV. The precursor's carbon has no sink in the model's main runs, so any that stays shuts the face, and limits the growth by assumption. A lack of deposition by the precursor alone, or a window's upper end, is therefore no sign that it's stable. Only bare C atoms and chains become graphite, so any other fragments can jam the face, and delay that by over 100 K. MoO3 leaves as fast as its vapour pressure in the model allows at 300 to 375 °C in RPBE. That rate is an upper bound, and the pressure can be several powers of ten off, so any etching, onset or end of growth there is unsure. Near or below the simulated amounts of C* and O*, DFT's layers rebuild the face or react, so their saturation is unsure, and a real face may go on reacting."}]}, {"quantity": "the lowest temperature at which the precursor by itself goes on depositing its metal, or a carbide, nitride, oxide or phosphide of it, in K", "methods_and_checks": ["Our own mean-field simulations of thermal ALD on one face of the film, every 25 °C from 50 to 650 °C, with rate constants from plane-wave DFT: rev-vdW-DF2's structures and vibrations, and each functional's single points. Doses are 10 Pa of the precursor for 2 s and 100 Pa of each co-reactant for 10 s. optB88-vdW is close kin to rev-vdW-DF2, and RPBE has no dispersion, which can give a molecule a false barrier to landing. The model has only the film's own surface and buries free carbon only where a quantity says so, so it can miss the decomposition that ends a real window. It assumes that by-products never return, so that an uphill cycle can run, that a dose of Si or B limits itself, and that just one layer of a compound film can react in a cycle, and mixes freely. It also assumes that H and a co-reactant's own species don't crowd the precursor's, though in DFT's layers they do. Many windows rest on that, so a note gives rev-vdW-DF2's value with shared crowding where it differs. Each cycle has its own list of steps, whose choice can change a carbon-bearing precursor's growth hundreds of times, and decide whether there is any. A full layer can jam, since a step's products need their whole size in it, which can give a false lack of growth. Growth can be very sensitive to those sizes: making one residue 7% smaller cut one cycle's a hundredfold, and giving fragments that differ only in H their own sizes, in place of one, moved some onsets by over 200 K, in several functionals alike. Growth counts as the film's where it's near its composition, the precursor doesn't go on depositing with its residues, and no one foreign solid stays favoured, with over one atom a nm² of its foreign elements on the face, through all the doses (in unlimited growth, the precursor's) of the last cycle, or of most of the last ones where they swing. One usually is after some dose, so a real film may be impure. Growth doesn't count as self-limited where a longer dose of the precursor, or of a co-reactant with Al or Zn, was found to raise the deposit steeply, to several layers. All four functionals put every checked deposition from a halide, a carbonyl or RuO4 too far uphill, by about half of its enthalpy's mean size, so a lack of growth, or etching, may be false even where they agree. This model missed our pass mark against published processes (70% of each outcome right, and temperatures within 50 K, better than guessing their median and 75% in order). So did an earlier version, whose cases guided its changes. It ran at its own doses, on flat faces, and is fitted to no case, but wasn't built blind to any. Growth counted, self-limited or not, at any temperature that the paper tried, unless one foreign solid stayed favoured. The figures are rev-vdW-DF2's. Its new cases are too few for a pass. Of 6 processes that grew the metal, it grew it in 3, but all of those are just old cases with one more dose. In 6 that grew an oxide or a nitride, it grew no metal, but nothing else either. For 7 precursors, its temperatures of decomposition were a mean 219 K from the published ones (42% of the absolute temperature; +162 K with its sign), or 120 K (23%; +40 K) if their carbon can become graphite, against 85 K for guessing their median. Many of the published ones are only upper bounds, and one is disputed. On the old cases, which are no test of the changes, it grew the metal in 19 of the 24 that did (RPBE in 4, and rev-vdW-DF2 in 2 if every adsorbate crowds every other), and wrongly in 3 of the 11 that didn't. It was off by 78 K (16%; +58 K) in 18 lowest reported temperatures of growth, against 47 K for guessing, and by 267 K (50%; +255 K) in 8 of decomposition, or 126 K (24%; +37 K) with graphite, against 86 K. Temperatures outside 50 to 650 °C count as those ends, and without graphite 9 of the 15 precursors didn't decompose below 650 °C. Most of the processes that grew the metal burn the ligands of Ru, Rh or Ir, and none confirms the model's growth from a chloride, or of a silicide or an aluminide. The model also missed our pass mark on published processes for Co, Cu, Ni, Pt, W and four nitrides, with no silicide or aluminide among them. They were listed beforehand, but the model was then changed after runs on closely related cycles, and a few weren't calculated. In rev-vdW-DF2 it grew the metal in 13 of 15 that did (7 if every adsorbate crowds every other, and 4 in RPBE), though two of those were only a Cu precursor's own decomposition. The count stayed at 13 until more of nitrogen's steps were added, which made it 14, but that came after these results had been seen, so the gain is no test. It grew the metal in just 2 of 12 more that had been set aside as poorer tests. It grew a conducting nitride in 2 of 10 that did, and only from 450 °C. Of 28 that gave an oxide, another nitride or nothing, it wrongly grew the conductor in 11 (4 with that crowding), and nothing in 14. With O₂ or O₃ as the only co-reactant, all 12 processes of Co, Cu, Ni and W really gave oxides, but it gave the metal in 7. It was off by a mean 122 K (23% of the absolute temperature; +89 K with its sign) in 11 lowest reported temperatures of growth, most of all on the nitrides, against 79 K for guessing their median. In 11 temperatures of decomposition, many only bounds and none on Cu or Ni, it was off by 264 K (51%; +264 K), or 135 K (26%; +84 K) with graphite, against 66 K. Those figures count as 650 °C the 2 that didn't grow below that, and the 7 that didn't decompose (1 with graphite)."], "members": [{"member": "Mo(110)", "note": "No temperature can be given in r²SCAN+rVV10 and RPBE. With shared crowding, 873 K. The precursor's carbon has no sink in the model's main runs, so any that stays shuts the face, and limits the growth by assumption. A lack of deposition by the precursor alone, or a window's upper end, is therefore no sign that it's stable. In the other limit, if its carbon can also become graphite with no barrier, which may be too easy, the precursor alone first goes on depositing at 200 °C in rev-vdW-DF2. Only bare C atoms and chains become graphite, so any other fragments can jam the face, and delay that by over 100 K.", "rev-vdW-DF2": 923.0, "optB88-vdW": 898.0}, {"member": "Mo(111)", "note": "No temperature can be given in RPBE. Perhaps lower in rev-vdW-DF2 and r²SCAN+rVV10. At 275 and 525 °C in rev-vdW-DF2; 275 and 500 °C in optB88-vdW the deposit rises in step with the precursor's dose, though the precursor alone deposits almost nothing. That run has only the shared steps, and may crowd the precursor's own O, N or Si differently, so either result may be false. As the precursor lands, a ligand already lets go of much of its hold on the metal, so its binding includes that, and its first barriers aren't those of the whole molecule. Whether a search finds such a form is partly chance, and can make similar precursors' binding differ by over 2 eV. The precursor's carbon has no sink in the model's main runs, so any that stays shuts the face, and limits the growth by assumption. A lack of deposition by the precursor alone, or a window's upper end, is therefore no sign that it's stable. In the other limit, if its carbon can also become graphite with no barrier, which may be too easy, the precursor alone first goes on depositing at 50 °C in rev-vdW-DF2. Only bare C atoms and chains become graphite, so any other fragments can jam the face, and delay that by over 100 K."}, {"member": "Mo(321)", "note": "No temperature can be given in rev-vdW-DF2 and r²SCAN+rVV10. Perhaps lower in RPBE. In the model all sites are alike, and each fragment and top has the best place that was found, so on this face every site can act as the step's edge, and the terraces have no paths of their own. As the precursor lands, a ligand already lets go of much of its hold on the metal, so its binding includes that, and its first barriers aren't those of the whole molecule. Whether a search finds such a form is partly chance, and can make similar precursors' binding differ by over 2 eV. The precursor's carbon has no sink in the model's main runs, so any that stays shuts the face, and limits the growth by assumption. A lack of deposition by the precursor alone, or a window's upper end, is therefore no sign that it's stable. Only bare C atoms and chains become graphite, so any other fragments can jam the face, and delay that by over 100 K. Near or below the simulated amounts of C*, DFT's layers rebuild the face or react, so their saturation is unsure, and a real face may go on reacting."}]}, {"quantity": "the lowest temperature at which one dose of the precursor by itself leaves a C atom a nm² in broken ligands, in K", "methods_and_checks": ["Our own mean-field simulations of thermal ALD on one face of the film, every 25 °C from 50 to 650 °C, with rate constants from plane-wave DFT: rev-vdW-DF2's structures and vibrations, and each functional's single points. Doses are 10 Pa of the precursor for 2 s and 100 Pa of each co-reactant for 10 s. optB88-vdW is close kin to rev-vdW-DF2, and RPBE has no dispersion, which can give a molecule a false barrier to landing. The model has only the film's own surface and buries free carbon only where a quantity says so, so it can miss the decomposition that ends a real window. It assumes that by-products never return, so that an uphill cycle can run, that a dose of Si or B limits itself, and that just one layer of a compound film can react in a cycle, and mixes freely. It also assumes that H and a co-reactant's own species don't crowd the precursor's, though in DFT's layers they do. Many windows rest on that, so a note gives rev-vdW-DF2's value with shared crowding where it differs. Each cycle has its own list of steps, whose choice can change a carbon-bearing precursor's growth hundreds of times, and decide whether there is any. A full layer can jam, since a step's products need their whole size in it, which can give a false lack of growth. Growth can be very sensitive to those sizes: making one residue 7% smaller cut one cycle's a hundredfold, and giving fragments that differ only in H their own sizes, in place of one, moved some onsets by over 200 K, in several functionals alike. Growth counts as the film's where it's near its composition, the precursor doesn't go on depositing with its residues, and no one foreign solid stays favoured, with over one atom a nm² of its foreign elements on the face, through all the doses (in unlimited growth, the precursor's) of the last cycle, or of most of the last ones where they swing. One usually is after some dose, so a real film may be impure. Growth doesn't count as self-limited where a longer dose of the precursor, or of a co-reactant with Al or Zn, was found to raise the deposit steeply, to several layers. All four functionals put every checked deposition from a halide, a carbonyl or RuO4 too far uphill, by about half of its enthalpy's mean size, so a lack of growth, or etching, may be false even where they agree. This model missed our pass mark against published processes (70% of each outcome right, and temperatures within 50 K, better than guessing their median and 75% in order). So did an earlier version, whose cases guided its changes. It ran at its own doses, on flat faces, and is fitted to no case, but wasn't built blind to any. Growth counted, self-limited or not, at any temperature that the paper tried, unless one foreign solid stayed favoured. The figures are rev-vdW-DF2's. Its new cases are too few for a pass. Of 6 processes that grew the metal, it grew it in 3, but all of those are just old cases with one more dose. In 6 that grew an oxide or a nitride, it grew no metal, but nothing else either. For 7 precursors, its temperatures of decomposition were a mean 219 K from the published ones (42% of the absolute temperature; +162 K with its sign), or 120 K (23%; +40 K) if their carbon can become graphite, against 85 K for guessing their median. Many of the published ones are only upper bounds, and one is disputed. On the old cases, which are no test of the changes, it grew the metal in 19 of the 24 that did (RPBE in 4, and rev-vdW-DF2 in 2 if every adsorbate crowds every other), and wrongly in 3 of the 11 that didn't. It was off by 78 K (16%; +58 K) in 18 lowest reported temperatures of growth, against 47 K for guessing, and by 267 K (50%; +255 K) in 8 of decomposition, or 126 K (24%; +37 K) with graphite, against 86 K. Temperatures outside 50 to 650 °C count as those ends, and without graphite 9 of the 15 precursors didn't decompose below 650 °C. Most of the processes that grew the metal burn the ligands of Ru, Rh or Ir, and none confirms the model's growth from a chloride, or of a silicide or an aluminide. The model also missed our pass mark on published processes for Co, Cu, Ni, Pt, W and four nitrides, with no silicide or aluminide among them. They were listed beforehand, but the model was then changed after runs on closely related cycles, and a few weren't calculated. In rev-vdW-DF2 it grew the metal in 13 of 15 that did (7 if every adsorbate crowds every other, and 4 in RPBE), though two of those were only a Cu precursor's own decomposition. The count stayed at 13 until more of nitrogen's steps were added, which made it 14, but that came after these results had been seen, so the gain is no test. It grew the metal in just 2 of 12 more that had been set aside as poorer tests. It grew a conducting nitride in 2 of 10 that did, and only from 450 °C. Of 28 that gave an oxide, another nitride or nothing, it wrongly grew the conductor in 11 (4 with that crowding), and nothing in 14. With O₂ or O₃ as the only co-reactant, all 12 processes of Co, Cu, Ni and W really gave oxides, but it gave the metal in 7. It was off by a mean 122 K (23% of the absolute temperature; +89 K with its sign) in 11 lowest reported temperatures of growth, most of all on the nitrides, against 79 K for guessing their median. In 11 temperatures of decomposition, many only bounds and none on Cu or Ni, it was off by 264 K (51%; +264 K), or 135 K (26%; +84 K) with graphite, against 66 K. Those figures count as 650 °C the 2 that didn't grow below that, and the 7 that didn't decompose (1 with graphite)."], "members": [{"member": "Mo(110)", "note": "None up to 923 K in RPBE. Perhaps lower in rev-vdW-DF2, r²SCAN+rVV10 and optB88-vdW. The precursor's carbon has no sink in the model's main runs, so any that stays shuts the face, and limits the growth by assumption. A lack of deposition by the precursor alone, or a window's upper end, is therefore no sign that it's stable. In the other limit, if its carbon can also become graphite with no barrier, which may be too easy, the precursor alone first goes on depositing at 200 °C in rev-vdW-DF2. Only bare C atoms and chains become graphite, so any other fragments can jam the face, and delay that by over 100 K."}, {"member": "Mo(111)", "note": "None up to 923 K in RPBE. Perhaps lower in rev-vdW-DF2, r²SCAN+rVV10 and optB88-vdW. At 275 and 525 °C in rev-vdW-DF2; 275 and 500 °C in optB88-vdW the deposit rises in step with the precursor's dose, though the precursor alone deposits almost nothing. That run has only the shared steps, and may crowd the precursor's own O, N or Si differently, so either result may be false. As the precursor lands, a ligand already lets go of much of its hold on the metal, so its binding includes that, and its first barriers aren't those of the whole molecule. Whether a search finds such a form is partly chance, and can make similar precursors' binding differ by over 2 eV. The precursor's carbon has no sink in the model's main runs, so any that stays shuts the face, and limits the growth by assumption. A lack of deposition by the precursor alone, or a window's upper end, is therefore no sign that it's stable. In the other limit, if its carbon can also become graphite with no barrier, which may be too easy, the precursor alone first goes on depositing at 50 °C in rev-vdW-DF2. Only bare C atoms and chains become graphite, so any other fragments can jam the face, and delay that by over 100 K."}, {"member": "Mo(321)", "note": "Perhaps lower in RPBE. In the model all sites are alike, and each fragment and top has the best place that was found, so on this face every site can act as the step's edge, and the terraces have no paths of their own. As the precursor lands, a ligand already lets go of much of its hold on the metal, so its binding includes that, and its first barriers aren't those of the whole molecule. Whether a search finds such a form is partly chance, and can make similar precursors' binding differ by over 2 eV. The precursor's carbon has no sink in the model's main runs, so any that stays shuts the face, and limits the growth by assumption. A lack of deposition by the precursor alone, or a window's upper end, is therefore no sign that it's stable. Only bare C atoms and chains become graphite, so any other fragments can jam the face, and delay that by over 100 K. Near or below the simulated amounts of C*, DFT's layers rebuild the face or react, so their saturation is unsure, and a real face may go on reacting."}]}, {"quantity": "the lowest temperature at which the precursor by itself goes on depositing if its carbon can also become graphite with no barrier, in K", "methods_and_checks": ["Our own mean-field simulations of thermal ALD on one face of the film, every 25 °C from 50 to 650 °C, with rate constants from plane-wave DFT: rev-vdW-DF2's structures and vibrations, and each functional's single points. Doses are 10 Pa of the precursor for 2 s and 100 Pa of each co-reactant for 10 s. optB88-vdW is close kin to rev-vdW-DF2, and RPBE has no dispersion, which can give a molecule a false barrier to landing. The model has only the film's own surface and buries free carbon only where a quantity says so, so it can miss the decomposition that ends a real window. It assumes that by-products never return, so that an uphill cycle can run, that a dose of Si or B limits itself, and that just one layer of a compound film can react in a cycle, and mixes freely. It also assumes that H and a co-reactant's own species don't crowd the precursor's, though in DFT's layers they do. Many windows rest on that, so a note gives rev-vdW-DF2's value with shared crowding where it differs. Each cycle has its own list of steps, whose choice can change a carbon-bearing precursor's growth hundreds of times, and decide whether there is any. A full layer can jam, since a step's products need their whole size in it, which can give a false lack of growth. Growth can be very sensitive to those sizes: making one residue 7% smaller cut one cycle's a hundredfold, and giving fragments that differ only in H their own sizes, in place of one, moved some onsets by over 200 K, in several functionals alike. Growth counts as the film's where it's near its composition, the precursor doesn't go on depositing with its residues, and no one foreign solid stays favoured, with over one atom a nm² of its foreign elements on the face, through all the doses (in unlimited growth, the precursor's) of the last cycle, or of most of the last ones where they swing. One usually is after some dose, so a real film may be impure. Growth doesn't count as self-limited where a longer dose of the precursor, or of a co-reactant with Al or Zn, was found to raise the deposit steeply, to several layers. All four functionals put every checked deposition from a halide, a carbonyl or RuO4 too far uphill, by about half of its enthalpy's mean size, so a lack of growth, or etching, may be false even where they agree. This model missed our pass mark against published processes (70% of each outcome right, and temperatures within 50 K, better than guessing their median and 75% in order). So did an earlier version, whose cases guided its changes. It ran at its own doses, on flat faces, and is fitted to no case, but wasn't built blind to any. Growth counted, self-limited or not, at any temperature that the paper tried, unless one foreign solid stayed favoured. The figures are rev-vdW-DF2's. Its new cases are too few for a pass. Of 6 processes that grew the metal, it grew it in 3, but all of those are just old cases with one more dose. In 6 that grew an oxide or a nitride, it grew no metal, but nothing else either. For 7 precursors, its temperatures of decomposition were a mean 219 K from the published ones (42% of the absolute temperature; +162 K with its sign), or 120 K (23%; +40 K) if their carbon can become graphite, against 85 K for guessing their median. Many of the published ones are only upper bounds, and one is disputed. On the old cases, which are no test of the changes, it grew the metal in 19 of the 24 that did (RPBE in 4, and rev-vdW-DF2 in 2 if every adsorbate crowds every other), and wrongly in 3 of the 11 that didn't. It was off by 78 K (16%; +58 K) in 18 lowest reported temperatures of growth, against 47 K for guessing, and by 267 K (50%; +255 K) in 8 of decomposition, or 126 K (24%; +37 K) with graphite, against 86 K. Temperatures outside 50 to 650 °C count as those ends, and without graphite 9 of the 15 precursors didn't decompose below 650 °C. Most of the processes that grew the metal burn the ligands of Ru, Rh or Ir, and none confirms the model's growth from a chloride, or of a silicide or an aluminide. The model also missed our pass mark on published processes for Co, Cu, Ni, Pt, W and four nitrides, with no silicide or aluminide among them. They were listed beforehand, but the model was then changed after runs on closely related cycles, and a few weren't calculated. In rev-vdW-DF2 it grew the metal in 13 of 15 that did (7 if every adsorbate crowds every other, and 4 in RPBE), though two of those were only a Cu precursor's own decomposition. The count stayed at 13 until more of nitrogen's steps were added, which made it 14, but that came after these results had been seen, so the gain is no test. It grew the metal in just 2 of 12 more that had been set aside as poorer tests. It grew a conducting nitride in 2 of 10 that did, and only from 450 °C. Of 28 that gave an oxide, another nitride or nothing, it wrongly grew the conductor in 11 (4 with that crowding), and nothing in 14. With O₂ or O₃ as the only co-reactant, all 12 processes of Co, Cu, Ni and W really gave oxides, but it gave the metal in 7. It was off by a mean 122 K (23% of the absolute temperature; +89 K with its sign) in 11 lowest reported temperatures of growth, most of all on the nitrides, against 79 K for guessing their median. In 11 temperatures of decomposition, many only bounds and none on Cu or Ni, it was off by 264 K (51%; +264 K), or 135 K (26%; +84 K) with graphite, against 66 K. Those figures count as 650 °C the 2 that didn't grow below that, and the 7 that didn't decompose (1 with graphite)."], "members": [{"member": "Mo(110)", "note": "No temperature can be given in RPBE. The precursor's carbon has no sink in the model's main runs, so any that stays shuts the face, and limits the growth by assumption. A lack of deposition by the precursor alone, or a window's upper end, is therefore no sign that it's stable. In the other limit, if its carbon can also become graphite with no barrier, which may be too easy, the precursor alone first goes on depositing at 200 °C in rev-vdW-DF2. Only bare C atoms and chains become graphite, so any other fragments can jam the face, and delay that by over 100 K.", "r²SCAN+rVV10": 523.0}, {"member": "Mo(111)", "note": "No temperature can be given in RPBE. Perhaps lower in rev-vdW-DF2 and r²SCAN+rVV10. At 275 and 525 °C in rev-vdW-DF2; 275 and 500 °C in optB88-vdW the deposit rises in step with the precursor's dose, though the precursor alone deposits almost nothing. That run has only the shared steps, and may crowd the precursor's own O, N or Si differently, so either result may be false. As the precursor lands, a ligand already lets go of much of its hold on the metal, so its binding includes that, and its first barriers aren't those of the whole molecule. Whether a search finds such a form is partly chance, and can make similar precursors' binding differ by over 2 eV. The precursor's carbon has no sink in the model's main runs, so any that stays shuts the face, and limits the growth by assumption. A lack of deposition by the precursor alone, or a window's upper end, is therefore no sign that it's stable. In the other limit, if its carbon can also become graphite with no barrier, which may be too easy, the precursor alone first goes on depositing at 50 °C in rev-vdW-DF2. Only bare C atoms and chains become graphite, so any other fragments can jam the face, and delay that by over 100 K."}, {"member": "Mo(321)", "note": "Perhaps lower in RPBE. In the model all sites are alike, and each fragment and top has the best place that was found, so on this face every site can act as the step's edge, and the terraces have no paths of their own. As the precursor lands, a ligand already lets go of much of its hold on the metal, so its binding includes that, and its first barriers aren't those of the whole molecule. Whether a search finds such a form is partly chance, and can make similar precursors' binding differ by over 2 eV. The precursor's carbon has no sink in the model's main runs, so any that stays shuts the face, and limits the growth by assumption. A lack of deposition by the precursor alone, or a window's upper end, is therefore no sign that it's stable. Only bare C atoms and chains become graphite, so any other fragments can jam the face, and delay that by over 100 K. Near or below the simulated amounts of C*, DFT's layers rebuild the face or react, so their saturation is unsure, and a real face may go on reacting."}]}, {"quantity": "the width of the film's window of self-limited growth up to 400 °C, in K (25 for each temperature in it)", "methods_and_checks": ["Our own mean-field simulations of thermal ALD on one face of the film, every 25 °C from 50 to 650 °C, with rate constants from plane-wave DFT: rev-vdW-DF2's structures and vibrations, and each functional's single points. Doses are 10 Pa of the precursor for 2 s and 100 Pa of each co-reactant for 10 s. optB88-vdW is close kin to rev-vdW-DF2, and RPBE has no dispersion, which can give a molecule a false barrier to landing. The model has only the film's own surface and buries free carbon only where a quantity says so, so it can miss the decomposition that ends a real window. It assumes that by-products never return, so that an uphill cycle can run, that a dose of Si or B limits itself, and that just one layer of a compound film can react in a cycle, and mixes freely. It also assumes that H and a co-reactant's own species don't crowd the precursor's, though in DFT's layers they do. Many windows rest on that, so a note gives rev-vdW-DF2's value with shared crowding where it differs. Each cycle has its own list of steps, whose choice can change a carbon-bearing precursor's growth hundreds of times, and decide whether there is any. A full layer can jam, since a step's products need their whole size in it, which can give a false lack of growth. Growth can be very sensitive to those sizes: making one residue 7% smaller cut one cycle's a hundredfold, and giving fragments that differ only in H their own sizes, in place of one, moved some onsets by over 200 K, in several functionals alike. Growth counts as the film's where it's near its composition, the precursor doesn't go on depositing with its residues, and no one foreign solid stays favoured, with over one atom a nm² of its foreign elements on the face, through all the doses (in unlimited growth, the precursor's) of the last cycle, or of most of the last ones where they swing. One usually is after some dose, so a real film may be impure. Growth doesn't count as self-limited where a longer dose of the precursor, or of a co-reactant with Al or Zn, was found to raise the deposit steeply, to several layers. All four functionals put every checked deposition from a halide, a carbonyl or RuO4 too far uphill, by about half of its enthalpy's mean size, so a lack of growth, or etching, may be false even where they agree. This model missed our pass mark against published processes (70% of each outcome right, and temperatures within 50 K, better than guessing their median and 75% in order). So did an earlier version, whose cases guided its changes. It ran at its own doses, on flat faces, and is fitted to no case, but wasn't built blind to any. Growth counted, self-limited or not, at any temperature that the paper tried, unless one foreign solid stayed favoured. The figures are rev-vdW-DF2's. Its new cases are too few for a pass. Of 6 processes that grew the metal, it grew it in 3, but all of those are just old cases with one more dose. In 6 that grew an oxide or a nitride, it grew no metal, but nothing else either. For 7 precursors, its temperatures of decomposition were a mean 219 K from the published ones (42% of the absolute temperature; +162 K with its sign), or 120 K (23%; +40 K) if their carbon can become graphite, against 85 K for guessing their median. Many of the published ones are only upper bounds, and one is disputed. On the old cases, which are no test of the changes, it grew the metal in 19 of the 24 that did (RPBE in 4, and rev-vdW-DF2 in 2 if every adsorbate crowds every other), and wrongly in 3 of the 11 that didn't. It was off by 78 K (16%; +58 K) in 18 lowest reported temperatures of growth, against 47 K for guessing, and by 267 K (50%; +255 K) in 8 of decomposition, or 126 K (24%; +37 K) with graphite, against 86 K. Temperatures outside 50 to 650 °C count as those ends, and without graphite 9 of the 15 precursors didn't decompose below 650 °C. Most of the processes that grew the metal burn the ligands of Ru, Rh or Ir, and none confirms the model's growth from a chloride, or of a silicide or an aluminide. The model also missed our pass mark on published processes for Co, Cu, Ni, Pt, W and four nitrides, with no silicide or aluminide among them. They were listed beforehand, but the model was then changed after runs on closely related cycles, and a few weren't calculated. In rev-vdW-DF2 it grew the metal in 13 of 15 that did (7 if every adsorbate crowds every other, and 4 in RPBE), though two of those were only a Cu precursor's own decomposition. The count stayed at 13 until more of nitrogen's steps were added, which made it 14, but that came after these results had been seen, so the gain is no test. It grew the metal in just 2 of 12 more that had been set aside as poorer tests. It grew a conducting nitride in 2 of 10 that did, and only from 450 °C. Of 28 that gave an oxide, another nitride or nothing, it wrongly grew the conductor in 11 (4 with that crowding), and nothing in 14. With O₂ or O₃ as the only co-reactant, all 12 processes of Co, Cu, Ni and W really gave oxides, but it gave the metal in 7. It was off by a mean 122 K (23% of the absolute temperature; +89 K with its sign) in 11 lowest reported temperatures of growth, most of all on the nitrides, against 79 K for guessing their median. In 11 temperatures of decomposition, many only bounds and none on Cu or Ni, it was off by 264 K (51%; +264 K), or 135 K (26%; +84 K) with graphite, against 66 K. Those figures count as 650 °C the 2 that didn't grow below that, and the 7 that didn't decompose (1 with graphite)."], "members": [{"member": "Mo(110)", "note": "With shared crowding, 0 K. The precursor's own deposition leaves 0 K of rev-vdW-DF2's window if its carbon can also become graphite with no barrier. At 375 °C rev-vdW-DF2 favours solid C after Mo(PhEt)2, by 0.50 eV an atom; and MoO2 after O3, by 1.67 eV an atom; and MoO2 after H2, by 0.14 eV an atom. The model keeps such atoms on top, for another dose to remove, so a real film may be less pure, or that solid. The precursor's carbon has no sink in the model's main runs, so any that stays shuts the face, and limits the growth by assumption. A lack of deposition by the precursor alone, or a window's upper end, is therefore no sign that it's stable. In the other limit, if its carbon can also become graphite with no barrier, which may be too easy, the precursor alone first goes on depositing at 200 °C in rev-vdW-DF2. Only bare C atoms and chains become graphite, so any other fragments can jam the face, and delay that by over 100 K. Near or below the simulated amounts of O*, DFT's layers rebuild the face or react, so their saturation is unsure, and a real face may go on reacting.", "RPBE": 0.0}, {"member": "Mo(111)", "note": "With shared crowding, 0 K. The precursor's own deposition leaves 0 K of rev-vdW-DF2's window if its carbon can also become graphite with no barrier. At 375 °C rev-vdW-DF2 favours solid MoC after Mo(PhEt)2, by 0.30 eV an atom; and MoO2 after O3, by 1.54 eV an atom. The model keeps such atoms on top, for another dose to remove, so a real film may be less pure, or that solid. At 275 and 525 °C in rev-vdW-DF2; 275 and 500 °C in optB88-vdW the deposit rises in step with the precursor's dose, though the precursor alone deposits almost nothing. That run has only the shared steps, and may crowd the precursor's own O, N or Si differently, so either result may be false. As the precursor lands, a ligand already lets go of much of its hold on the metal, so its binding includes that, and its first barriers aren't those of the whole molecule. Whether a search finds such a form is partly chance, and can make similar precursors' binding differ by over 2 eV. The precursor's carbon has no sink in the model's main runs, so any that stays shuts the face, and limits the growth by assumption. A lack of deposition by the precursor alone, or a window's upper end, is therefore no sign that it's stable. In the other limit, if its carbon can also become graphite with no barrier, which may be too easy, the precursor alone first goes on depositing at 50 °C in rev-vdW-DF2. Only bare C atoms and chains become graphite, so any other fragments can jam the face, and delay that by over 100 K. MoO3 leaves as fast as its vapour pressure in the model allows at 625 to 650 °C in rev-vdW-DF2; 300 to 375 °C in RPBE. That rate is an upper bound, and the pressure can be several powers of ten off, so any etching, onset or end of growth there is unsure. Growth counts as self-limited at 425 to 550 °C in r²SCAN+rVV10; 425 to 475 °C in optB88-vdW, though it's unlimited at a lower temperature. Only thresholds tell the two apart, so it may still rise in step with the dose. Growth counts as self-limited at 400 to 475 °C in rev-vdW-DF2, but may not be saturated, since at up to 100 K less the deposit rises steeply with a longer dose. At 325 °C in RPBE the cycles don't settle, but swing, and their mean is given. Such swings need the model's uniform layer, and may not be real. Up to 400 °C the film is etched as MoO3 in only some functionals (325 to 400 °C in RPBE), so that may be their error. At 325 °C that gas's vapour pressure is about 1e-17 Pa in rev-vdW-DF2, 1e-21 Pa in r²SCAN+rVV10, 1e-19 Pa in optB88-vdW and 1e-6 Pa in RPBE. Near or below the simulated amounts of O*, DFT's layers rebuild the face or react, so their saturation is unsure, and a real face may go on reacting.", "r²SCAN+rVV10": 0.0, "optB88-vdW": 0.0, "RPBE": 0.0}, {"member": "Mo(321)", "note": "With shared crowding, 0 K. The precursor's own deposition leaves 0 K of rev-vdW-DF2's window if its carbon can also become graphite with no barrier. At 375 °C rev-vdW-DF2 favours solid MoC after Mo(PhEt)2, by 0.30 eV an atom; and MoO2 after O3, by 1.68 eV an atom; and MoO2 after H2, by 0.40 eV an atom. The model keeps such atoms on top, for another dose to remove, so a real film may be less pure, or that solid. In the model all sites are alike, and each fragment and top has the best place that was found, so on this face every site can act as the step's edge, and the terraces have no paths of their own. As the precursor lands, a ligand already lets go of much of its hold on the metal, so its binding includes that, and its first barriers aren't those of the whole molecule. Whether a search finds such a form is partly chance, and can make similar precursors' binding differ by over 2 eV. The precursor's carbon has no sink in the model's main runs, so any that stays shuts the face, and limits the growth by assumption. A lack of deposition by the precursor alone, or a window's upper end, is therefore no sign that it's stable. Only bare C atoms and chains become graphite, so any other fragments can jam the face, and delay that by over 100 K. MoO3 leaves as fast as its vapour pressure in the model allows at 300 to 375 °C in RPBE. That rate is an upper bound, and the pressure can be several powers of ten off, so any etching, onset or end of growth there is unsure. Near or below the simulated amounts of C* and O*, DFT's layers rebuild the face or react, so their saturation is unsure, and a real face may go on reacting.", "optB88-vdW": 0.0, "RPBE": 0.0}]}]}